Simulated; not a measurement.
{"formula": "FrInPb", "space_group": "P4/nmm", "property": "orbital make-up of the electronic states", "method": {"name": "r²SCAN, with Löwdin's projections of the states", "program": "our DFT code", "known_error": "In our tests on 61 crystals, our DFT code and VASP agreed within 0.05 eV on a centre and 1 point on a share nine times in ten, but another choice of orbitals often changes a share by 10 to 60% of itself, and typically moves a centre by 0.1 eV, or by 0.3 for an early metal's d and 0.7 for a metal's p."}, "notes": ["Our DFT code projects the states on free atoms' orbitals, made orthogonal by Löwdin's method, and our own script averages over energy, so counts and shares are approximate.", "A shell's centre is the mean energy of the middle 80% of its filled states, over all its element's atoms, and its marks are the means around their 10% and 90% points. Its count includes its share of the bonds, so a formally empty shell has one too.", "Energies are from the Fermi level, and states are counted down to −17 eV. A shell may have gaps between its marks, so its centre is a mean and needn't be a level. Weight in a distant band can pull a mark far out, and the centre too.", "Densities of states are of both spins, and are converged to about 5%, except beside narrow peaks and in dips. Those at the Fermi level are averaged over about 0.1 eV, so beside a steep edge they take in its tail.", "The empty d shell of Fr isn't projected on, though those of Ca, Sr and Ba are. So the other atoms' figures take in part of that weight, and can read up to about a fifth higher than they would beside one of those three.", "The rest of the states lies in shells that aren't named, such as most elements' outer s, or in no orbital, as between the atoms. Most metals' empty p shells aren't projected on, so their neighbours' counts and shares take in part of that weight.", "These states are calculated without spin–orbit coupling, which would split In 5p and Pb 6p.", "The remaining notes are on the crystal's structure and ground state.", "Nearly all the compounds of Fr from which the hull is built are copies of like elements' compounds, so a missing competing phase is likelier than usual."], "values": {"filled_shells": {"In 5s": {"electrons_per_atom": 1.3, "centre_eV": -4.89, "lower_mark_eV": -8.5, "upper_mark_eV": -2.4}, "In 5p": {"electrons_per_atom": 1.8, "centre_eV": -3.0, "lower_mark_eV": -9.1, "upper_mark_eV": -0.6}, "Pb 6s": {"electrons_per_atom": 1.7, "centre_eV": -8.22, "lower_mark_eV": -9.9, "upper_mark_eV": -4.3}, "Pb 6p": {"electrons_per_atom": 2.9, "centre_eV": -1.83, "lower_mark_eV": -5.7, "upper_mark_eV": -0.4}}, "states_at_the_fermi_level_per_eV_per_atom": 0.27, "mean_states_per_eV_per_atom_in_ranges_from_the_fermi_level": {"−1.5 to 0 eV": 0.64, "−0.3 to 0 eV": 0.26, "0 to 0.3 eV": 0.29, "0 to 1.5 eV": 0.33}, "shares_at_the_fermi_level_percent": {"Pb 6p": 55, "In 5p": 22, "In 5s": 12, "Pb 6s": 2, "the rest": 9}, "states_at_the_fermi_level_per_eV_per_atom_of_its_element": {"In 5s": 0.097, "In 5p": 0.17, "Pb 6s": 0.015, "Pb 6p": 0.44}}, "structure": {"origin_choice": 2, "cell": {"a": 5.091, "c": 9.629}, "sites": [["Fr", "2c", 0.25, 0.25, 0.3409], ["In", "2a", 0.75, 0.25, 0], ["Pb", "2c", 0.25, 0.25, 0.8116]], "relaxed_in": "r²SCAN", "starting_structure": "a guess, made by putting other elements into another crystal's structure, with its cell estimated from like compounds, by learned potentials and a fit to DFT's volumes"}, "ground_state": {"method": "r²SCAN", "program": "our DFT code", "energy_above_hull_meV_per_atom": 14, "magnetic_order": "none"}, "notes_on_the_results": {"notes": ["Within 1.5 eV of the Fermi level the density of states, per eV and atom and averaged over about 0.1 eV, is highest (0.98) at −1.20 eV. It stays above half of that from −1.63 to −0.38 eV, which reaches beyond those 1.5 eV. Within 1.5 eV of the Fermi level it is lowest (0.13) at +0.70 eV.", "The remaining notes are on the crystal's structure and ground state.", "Spin–orbit coupling takes the ground state's density of states at the Fermi level from 0.27 to 0.14 per eV per atom."]}, "run_times": {"this_property": ["Our DFT code, r²SCAN single point with density of states (6 atoms, 196 k-points, 1,183-point k-mesh for the density of states): 85 s on 4 vCPUs (Intel Xeon)."]}}